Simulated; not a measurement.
{"material": "P6₃/mmc VP(10-10) on Pna2₁ MgSiN₂(100)", "family": "metals on semiconductors and insulators", "design": {"substrate": "MgSiN2", "film": "VP", "fit": 1}, "method": "One abrupt interface between two stoichiometric slabs in vacuum, at 0 K, with the film strained to the substrate. Indices are on the axes of each space group's standard setting. Each crystal was relaxed beforehand in r²SCAN+rVV10 in VASP. The learned potential PET-MAD ranked its faces and endings, and with D3 chose the arrangement, and but for magnetic metals and some other magnets set the film's thinning and inner displacements and each slab's far face, which DFT holds as they are. r²SCAN+rVV10 in our DFT code (PAW, 480 eV, dipole correction) relaxed up to 6 Å on each side of the interface, and the same atoms of each slab alone, for up to three pairs of endings. The values are those of the pair with the highest work of separation less the cost of its two cuts, which is the potential's less what the bare slabs gain in DFT. Band edges are those of the unstrained bulk crystals in HSE06, plus any spin–orbit shift from r²SCAN in VASP, lined up by the atoms' potentials in each slab's middle, and followed to the interface along any field there.", "check_against_measurements": {"summary": "The barriers were compared with published measurements on 249 pairs, whatever face was measured and with a pair's two barriers related by its measured gap, and were 0.45 eV off for electrons and 0.53 for holes (root mean square), with the largest misses on wide gaps. Their differences between two substrates under one metal beat predicting none, though for electrons only narrowly without the gaps of over 5 eV, but those between two metals on one substrate didn't: they were 0.44 eV off against 0.38, though 70% of those measured at 0.2 eV or more had the right sign. The works were compared with those of 62 pairs, mostly from liquid drops on ceramics or glass and then raised by 28% (the median by which the solid metals' calculated surface energies exceed their liquids' measured surface tensions), and were 0.76 J/m² too high on average, most of all on nitrides, SiC and diamond, and their differences were worse than predicting none (1.04 against 0.54 J/m²). The dipole is unchecked. Where two metals' barriers were calculated to differ by 0.65 eV or more, the measured difference was typically a third of that, so a ranking of metals is the calculation's, and may not hold in real contacts. The 25 electron barriers that were calculated at 0.6 eV or less, with 1.5 eV or more for holes, were 0.5 eV too low on average. About a fifth of the library was added after this comparison: most of its magnets, ordered alloys and semimetals, every crystal of over 24 atoms, and those with Pr, Nd or a noble gas. Eleven electron barriers with those metals, seven of them Cr's, were then 0.77 eV off, or 0.43 without Cr on BN, which was 2.2 eV too low. Three more were stopped unfinished.", "properties": {"electron barrier": {"bar": "missed, with an error in a change of substrate of 0.63 eV, against a bar of 0.40 and 1.31 for predicting no change", "least_change_taken_as_resolved": "0.65 eV"}, "hole barrier": {"bar": "missed, with an error in a change of substrate of 0.80 eV, against a bar of 0.40 and 1.71 for predicting no change", "least_change_taken_as_resolved": "0.8 eV"}}, "failed": {"a barrier's change between two metals on one substrate": "an error of 0.44 eV, against a bar of 0.40 and 0.38 for predicting no change", "work of separation": "an error in a change of 1.04 J/m², against a bar of 0.45 and 0.54 for predicting no change"}}, "known_limit": "Against measurements of liquid metals on crystals with a gap, this method's works of separation did worse than predicting no change. They are those of ideal, clean faces, and can be many times the measured ones, above all on diamond, SiC and nitrides.", "warnings": ["Nothing tests how far the two crystals would react in time, or whether this interface could be grown. Other faces, endings or oxygen contents can give very different values."], "substrate": {"formula": "MgSiN2", "space_group": "Pna2_1", "lattice_lengths_A": [5.261, 6.445, 4.974], "face": "(100)", "cells_in_the_ending": 1, "outer_planes_before_relaxing": "MgSiN, N at 0.3 Å, MgSiN at 0.9 Å, N at 1.1 Å", "on_the_relaxed_bare_face": "each element's outermost atom lies at a depth of 0.0 Å for N, 0.0 Å for Mg and 0.6 Å for Si", "hse06_gap_eV": 5.59, "r2scan_rvv10_gap_without_spin_orbit_coupling_eV": 4.77, "spin_orbit_coupling_included": false, "bare_ionisation_energy_eV": 6.37, "bare_electron_affinity_eV": 0.78}, "film": {"formula": "VP", "space_group": "P6_3/mmc", "lattice_lengths_A": [3.137, 3.137, 6.195], "face": "(10-10)", "cells_in_the_ending": 1, "outer_planes_before_relaxing": "P, V₂ at 0.9 Å, P at 1.8 Å, P at 2.7 Å", "on_the_relaxed_bare_face": "each element's outermost atom lies at a depth of 0.0 Å for P and 1.1 Å for V", "note": "The lattice lengths are the unstrained crystal's, and the bare levels the strained film's.", "bare_work_function_eV": 4.86}, "fit": "5 cells of VP(10-10) on 3 of MgSiN₂(100), with [0001] along [010], in 96.2 Å² and 268 atoms; the film is strained by +4.0% and −4.9% in the plane and −0.2% along its normal", "values": {"electron_barrier_eV": 3.18, "hole_barrier_eV": 2.41, "work_of_separation_J_per_m2": 1.24, "shortest_distance_across_A": 1.86, "interface_dipole_eV": 0.9}, "standard_errors": {}, "definitions": {"electron_barrier_eV": "The substrate's conduction edge less the Fermi level.", "hole_barrier_eV": "The Fermi level less the substrate's valence edge.", "work_of_separation_J_per_m2": "The energy to part the interface into two relaxed slabs, with the film still strained.", "shortest_distance_across_A": "The shortest distance between an atom of the substrate and one of the film.", "interface_dipole_eV": "How far joining raises the film's levels against the substrate's, from where a common vacuum level puts them."}, "search": ["the learned potential PET-MAD, with D3's dispersion, relaxed 32 placings, and has a work of separation of 1.37 J/m² for this one", "MgSiN₂ ends, before relaxing and in one cell of its face, in MgSiN, N at 0.3 Å, MgSiN at 0.9 Å, N at 1.1 Å", "VP ends, before relaxing and in one cell of its face, in P, V₂ at 0.9 Å, P at 1.8 Å, P at 2.7 Å"], "other_endings": [], "bonding": "shortest distance across 1.86 Å (V–N, the film's atom first); contacts within 1.17 times their covalent radii and 0.7 Å of both atoms' shortest: V–N 2.1 per nm² at 1.86–1.95 Å, P–N 1.0 per nm² at 1.88 Å, P–Si 3.1 per nm² at 2.25–2.31 Å, P–Mg 3.1 per nm² at 2.81–2.89 Å, V–Mg 3.1 per nm² at 2.89–3.05 Å", "structure": {"cell_A": [[0.0, 6.445, 0.0], [-14.922, 0.0, 0.0], [0.0, 0.0, 44.8]], "symbols": "N Mg Si N N Si Mg N N Mg Si N N Si Mg N N Mg Si N N Si Mg N N Mg Si N N Si Mg N N Mg Si N N Si Mg N N Mg Si N N Si Mg N N Mg Si N N Si Mg N N Mg Si N N Si Mg N N Mg Si N N Si Mg N N Mg Si N N Si Mg N N Mg Si N N Si Mg N N Mg Si N N Si Mg N N Mg Si N N Si Mg N N Mg Si N N Si Mg N N Mg Si N N Si Mg N N Mg Si N N Si Mg N N Mg Si N N Si Mg N N Mg Si N N Si Mg N N Mg Si N N Si Mg N N Mg Si N N Si Mg N N Mg Si N N Si Mg N P V V P P V V P P V V P P V V P P V V P P V V P P V V P P V V P P V V P P V V P P V V P P V V P P V V P P V V P P V V P P V V P P V V P P V V P P V V P P V V P P V V P P V V P P V V P P V V P P V V P", "substrate_atoms": 168, "positions_from_the_learned_potential_A": [[-9.55, 5.49, 6.85], [-7.54, 5.61, 6.9], [-7.64, 2.47, 7.41], [-9.25, 2.6, 7.2], [-6.75, 3.86, 7.64], [-4.99, 4.11, 7.71], [-4.98, 0.76, 7.75], [-7.06, 0.97, 7.95], [-9.58, 4.2, 9.47], [-7.46, 4.06, 9.65], [-7.54, 0.79, 9.68], [-9.25, 0.61, 9.77], [-6.76, 5.84, 10.29], [-5.02, 5.63, 10.39], [-4.98, 2.42, 10.45], [-7.08, 2.22, 10.58], [-9.57, 5.44, 12.08], [-7.46, 5.65, 12.21], [-7.53, 2.41, 12.28], [-9.25, 2.61, 12.4], [-6.77, 3.84, 12.91], [-5.04, 4.03, 13.02], [-4.98, 0.79, 13.09], [-7.08, 1.0, 13.23], [-9.57, 4.22, 14.71], [-7.46, 4.01, 14.84], [-7.53, 0.81, 14.91], [-9.25, 0.62, 15.03], [-6.77, 5.83, 15.54], [-5.04, 5.64, 15.65], [-4.98, 2.43, 15.72], [-7.08, 2.22, 15.86], [-9.57, 5.44, 17.34], [-7.46, 5.65, 17.47], [-7.53, 2.41, 17.54], [-9.25, 2.61, 17.66], [-6.77, 3.84, 18.17], [-5.04, 4.03, 18.28], [-4.98, 0.79, 18.35], [-7.08, 1.0, 18.49], [-9.55, 4.22, 19.95], [-7.44, 3.97, 20.11], [-7.52, 0.77, 20.17], [-9.25, 0.63, 20.23], [-6.77, 5.79, 20.81], [-5.05, 5.61, 20.9], [-4.95, 2.39, 21.06], [-7.08, 2.15, 21.16], [-9.55, 5.49, 22.47], [-7.46, 5.57, 22.78], [-7.57, 2.3, 22.84], [-9.3, 2.58, 22.89], [-6.79, 3.69, 23.42], [-5.09, 3.98, 23.52], [-5.09, 0.71, 23.8], [-7.25, 0.9, 23.87], [-4.58, 5.49, 6.85], [-2.57, 5.61, 6.9], [-2.66, 2.47, 7.41], [-4.28, 2.6, 7.2], [-1.78, 3.86, 7.64], [-0.02, 4.11, 7.71], [-0.0, 0.76, 7.75], [-2.09, 0.97, 7.95], [-4.61, 4.2, 9.47], [-2.49, 4.06, 9.65], [-2.57, 0.79, 9.68], [-4.28, 0.61, 9.77], [-1.78, 5.84, 10.29], [-0.05, 5.63, 10.39], [-0.0, 2.42, 10.45], [-2.11, 2.22, 10.58], [-4.59, 5.44, 12.08], [-2.49, 5.65, 12.21], [-2.55, 2.41, 12.28], [-4.28, 2.61, 12.4], [-1.79, 3.84, 12.91], [-0.06, 4.03, 13.02], [-0.0, 0.79, 13.09], [-2.1, 1.0, 13.23], [-4.59, 4.22, 14.71], [-2.49, 4.01, 14.84], [-2.55, 0.81, 14.91], [-4.28, 0.62, 15.03], [-1.79, 5.83, 15.54], [-0.06, 5.64, 15.65], [-0.0, 2.43, 15.72], [-2.1, 2.22, 15.86], [-4.59, 5.44, 17.34], [-2.49, 5.65, 17.47], [-2.55, 2.41, 17.54], [-4.28, 2.61, 17.66], [-1.79, 3.84, 18.17], [-0.06, 4.03, 18.28], [-0.0, 0.79, 18.35], [-2.1, 1.0, 18.49], [-4.6, 4.19, 19.98], [-2.49, 4.0, 20.12], [-2.56, 0.79, 20.19], [-4.29, 0.6, 20.29], [-1.8, 5.82, 20.83], [-0.07, 5.67, 20.86], [-0.01, 2.45, 21.01], [-2.13, 2.19, 21.18], [-4.6, 5.4, 22.59], [-2.47, 5.62, 22.85], [-2.47, 2.35, 22.92], [-4.23, 2.51, 23.1], [-1.71, 3.77, 23.44], [-0.04, 4.1, 23.41], [-14.58, 0.81, 23.68], [-1.84, 0.99, 23.89], [-14.53, 5.49, 6.85], [-12.52, 5.61, 6.9], [-12.61, 2.47, 7.41], [-14.23, 2.6, 7.2], [-11.73, 3.86, 7.64], [-9.96, 4.11, 7.71], [-9.95, 0.76, 7.75], [-12.04, 0.97, 7.95], [-14.56, 4.2, 9.47], [-12.44, 4.06, 9.65], [-12.51, 0.79, 9.68], [-14.23, 0.61, 9.77], [-11.73, 5.84, 10.29], [-10.0, 5.63, 10.39], [-9.95, 2.42, 10.45], [-12.06, 2.22, 10.58], [-14.54, 5.44, 12.08], [-12.44, 5.65, 12.21], [-12.5, 2.41, 12.28], [-14.23, 2.61, 12.4], [-11.74, 3.84, 12.91], [-10.01, 4.03, 13.02], [-9.95, 0.79, 13.09], [-12.05, 1.0, 13.23], [-14.54, 4.22, 14.71], [-12.44, 4.01, 14.84], [-12.5, 0.81, 14.91], [-14.23, 0.62, 15.03], [-11.74, 5.83, 15.54], [-10.01, 5.64, 15.65], [-9.95, 2.43, 15.72], [-12.05, 2.22, 15.86], [-14.54, 5.44, 17.34], [-12.44, 5.65, 17.47], [-12.5, 2.41, 17.54], [-14.23, 2.61, 17.66], [-11.74, 3.84, 18.17], [-10.01, 4.03, 18.28], [-9.95, 0.79, 18.35], [-12.05, 1.0, 18.49], [-14.55, 4.24, 19.96], [-12.45, 4.03, 20.09], [-12.49, 0.85, 20.18], [-14.22, 0.66, 20.28], [-11.73, 5.85, 20.75], [-10.01, 5.66, 20.82], [-9.94, 2.42, 20.93], [-12.03, 2.27, 21.17], [-14.47, 5.49, 22.5], [-12.39, 5.73, 22.69], [-12.44, 2.42, 22.9], [-14.14, 2.69, 22.95], [-11.65, 3.97, 23.55], [-9.89, 4.1, 23.4], [-9.98, 0.78, 23.68], [-12.13, 0.98, 23.78], [-11.91, 1.81, 37.95], [-10.42, 0.32, 36.85], [-10.42, 3.29, 36.85], [-11.91, 5.03, 36.2], [-10.42, 1.81, 35.12], [-11.91, 0.17, 34.28], [-11.91, 3.45, 34.28], [-13.4, 5.03, 33.37], [-11.91, 1.81, 32.52], [-10.42, 0.2, 31.6], [-10.42, 3.42, 31.6], [-11.91, 5.03, 30.67], [-10.4, 1.81, 29.83], [-11.92, 0.21, 28.95], [-11.93, 3.4, 28.96], [-13.39, 5.08, 28.05], [-11.9, 1.78, 27.16], [-10.52, 0.02, 26.37], [-10.4, 3.45, 26.58], [-11.91, 4.63, 25.29], [-14.9, 1.81, 37.95], [-13.41, 0.32, 36.85], [-13.41, 3.29, 36.85], [-14.9, 5.03, 36.2], [-13.4, 1.81, 35.12], [-14.9, 0.17, 34.28], [-14.9, 3.45, 34.28], [-1.47, 5.03, 33.37], [-14.9, 1.81, 32.52], [-13.4, 0.2, 31.6], [-13.4, 3.42, 31.6], [-14.9, 5.03, 30.67], [-13.44, 1.81, 29.83], [-14.9, 0.21, 28.88], [-14.91, 3.42, 28.85], [-1.47, 5.05, 27.95], [-0.04, 1.73, 26.89], [-13.21, 0.09, 26.2], [-13.43, 3.44, 26.51], [-14.8, 5.06, 25.41], [-2.96, 1.81, 37.95], [-1.47, 0.32, 36.85], [-1.47, 3.29, 36.85], [-2.96, 5.03, 36.2], [-1.46, 1.81, 35.12], [-2.96, 0.17, 34.28], [-2.96, 3.45, 34.28], [-4.45, 5.03, 33.37], [-2.96, 1.81, 32.52], [-1.47, 0.2, 31.6], [-1.47, 3.42, 31.6], [-2.96, 5.03, 30.67], [-1.43, 1.81, 29.82], [-2.93, 0.23, 28.96], [-2.91, 3.41, 28.92], [-4.45, 5.03, 28.2], [-2.9, 1.84, 27.04], [-1.67, 0.35, 25.63], [-1.52, 3.56, 26.17], [-3.17, 5.07, 25.43], [-5.95, 1.81, 37.95], [-4.45, 0.32, 36.85], [-4.45, 3.29, 36.85], [-5.94, 5.03, 36.2], [-4.45, 1.81, 35.12], [-5.94, 0.17, 34.28], [-5.94, 3.45, 34.28], [-7.44, 5.03, 33.37], [-5.94, 1.81, 32.52], [-4.45, 0.2, 31.6], [-4.45, 3.42, 31.6], [-5.94, 5.03, 30.67], [-4.46, 1.82, 29.83], [-5.97, 0.22, 28.95], [-5.99, 3.41, 28.9], [-7.44, 5.05, 27.92], [-6.01, 1.82, 27.01], [-4.44, 0.18, 26.59], [-4.44, 3.5, 26.5], [-5.73, 5.09, 25.47], [-8.93, 1.81, 37.95], [-7.44, 0.32, 36.85], [-7.44, 3.29, 36.85], [-8.93, 5.03, 36.2], [-7.43, 1.81, 35.12], [-8.93, 0.17, 34.28], [-8.93, 3.45, 34.28], [-10.42, 5.03, 33.37], [-8.93, 1.81, 32.52], [-7.43, 0.2, 31.6], [-7.43, 3.42, 31.6], [-8.93, 5.03, 30.67], [-7.45, 1.81, 29.83], [-8.9, 0.21, 28.9], [-8.9, 3.4, 28.89], [-10.42, 5.06, 28.15], [-8.88, 1.73, 26.93], [-7.41, 0.27, 25.72], [-7.38, 3.54, 26.19], [-9.08, 4.93, 25.31]], "relaxed_positions_A": [[-9.55, 5.49, 6.85], [-7.54, 5.61, 6.9], [-7.64, 2.47, 7.41], [-9.25, 2.6, 7.2], [-6.75, 3.86, 7.64], [-4.99, 4.11, 7.71], [-4.98, 0.76, 7.75], [-7.06, 0.97, 7.95], [-9.58, 4.2, 9.47], [-7.46, 4.06, 9.65], [-7.54, 0.79, 9.68], [-9.25, 0.61, 9.77], [-6.76, 5.84, 10.29], [-5.02, 5.63, 10.39], [-4.98, 2.42, 10.45], [-7.08, 2.22, 10.58], [-9.57, 5.44, 12.08], [-7.46, 5.65, 12.21], [-7.53, 2.41, 12.28], [-9.25, 2.61, 12.4], [-6.77, 3.84, 12.91], [-5.04, 4.03, 13.02], [-4.98, 0.79, 13.09], [-7.08, 1.0, 13.23], [-9.57, 4.22, 14.71], [-7.46, 4.01, 14.84], [-7.53, 0.81, 14.91], [-9.25, 0.62, 15.03], [-6.77, 5.83, 15.54], [-5.04, 5.64, 15.65], [-4.98, 2.43, 15.72], [-7.08, 2.22, 15.86], [-9.57, 5.44, 17.34], [-7.46, 5.65, 17.47], [-7.53, 2.41, 17.54], [-9.25, 2.61, 17.66], [-6.77, 3.84, 18.17], [-5.04, 4.03, 18.28], [-4.98, 0.79, 18.35], [-7.08, 1.0, 18.49], [-9.55, 4.21, 19.96], [-7.43, 3.96, 20.14], [-7.52, 0.76, 20.16], [-9.25, 0.61, 20.23], [-6.77, 5.79, 20.8], [-5.04, 5.62, 20.91], [-4.96, 2.38, 21.08], [-7.09, 2.12, 21.15], [-9.55, 5.49, 22.5], [-7.46, 5.61, 22.76], [-7.55, 2.3, 22.84], [-9.29, 2.55, 22.92], [-6.77, 3.73, 23.24], [-5.11, 4.02, 23.47], [-5.03, 0.74, 23.86], [-7.19, 0.92, 23.91], [-4.58, 5.49, 6.85], [-2.57, 5.61, 6.9], [-2.66, 2.47, 7.41], [-4.28, 2.6, 7.2], [-1.78, 3.86, 7.64], [-0.02, 4.11, 7.71], [-0.0, 0.76, 7.75], [-2.09, 0.97, 7.95], [-4.61, 4.2, 9.47], [-2.49, 4.06, 9.65], [-2.57, 0.79, 9.68], [-4.28, 0.61, 9.77], [-1.78, 5.84, 10.29], [-0.05, 5.63, 10.39], [-0.0, 2.42, 10.45], [-2.11, 2.22, 10.58], [-4.59, 5.44, 12.08], [-2.49, 5.65, 12.21], [-2.55, 2.41, 12.28], [-4.28, 2.61, 12.4], [-1.79, 3.84, 12.91], [-0.06, 4.03, 13.02], [-0.0, 0.79, 13.09], [-2.1, 1.0, 13.23], [-4.59, 4.22, 14.71], [-2.49, 4.01, 14.84], [-2.55, 0.81, 14.91], [-4.28, 0.62, 15.03], [-1.79, 5.83, 15.54], [-0.06, 5.64, 15.65], [-0.0, 2.43, 15.72], [-2.1, 2.22, 15.86], [-4.59, 5.44, 17.34], [-2.49, 5.65, 17.47], [-2.55, 2.41, 17.54], [-4.28, 2.61, 17.66], [-1.79, 3.84, 18.17], [-0.06, 4.03, 18.28], [-0.0, 0.79, 18.35], [-2.1, 1.0, 18.49], [-4.6, 4.19, 19.99], [-2.48, 4.0, 20.14], [-2.56, 0.79, 20.18], [-4.29, 0.6, 20.28], [-1.79, 5.84, 20.83], [-0.06, 5.69, 20.88], [-0.02, 2.45, 21.04], [-2.14, 2.18, 21.17], [-4.58, 5.45, 22.6], [-2.47, 5.68, 22.83], [-2.47, 2.39, 22.9], [-4.23, 2.54, 23.11], [-1.71, 3.84, 23.29], [-0.06, 4.14, 23.4], [-14.53, 0.84, 23.72], [-1.84, 1.04, 23.92], [-14.53, 5.49, 6.85], [-12.52, 5.61, 6.9], [-12.61, 2.47, 7.41], [-14.23, 2.6, 7.2], [-11.73, 3.86, 7.64], [-9.96, 4.11, 7.71], [-9.95, 0.76, 7.75], [-12.04, 0.97, 7.95], [-14.56, 4.2, 9.47], [-12.44, 4.06, 9.65], [-12.51, 0.79, 9.68], [-14.23, 0.61, 9.77], [-11.73, 5.84, 10.29], [-10.0, 5.63, 10.39], [-9.95, 2.42, 10.45], [-12.06, 2.22, 10.58], [-14.54, 5.44, 12.08], [-12.44, 5.65, 12.21], [-12.5, 2.41, 12.28], [-14.23, 2.61, 12.4], [-11.74, 3.84, 12.91], [-10.01, 4.03, 13.02], [-9.95, 0.79, 13.09], [-12.05, 1.0, 13.23], [-14.54, 4.22, 14.71], [-12.44, 4.01, 14.84], [-12.5, 0.81, 14.91], [-14.23, 0.62, 15.03], [-11.74, 5.83, 15.54], [-10.01, 5.64, 15.65], [-9.95, 2.43, 15.72], [-12.05, 2.22, 15.86], [-14.54, 5.44, 17.34], [-12.44, 5.65, 17.47], [-12.5, 2.41, 17.54], [-14.23, 2.61, 17.66], [-11.74, 3.84, 18.17], [-10.01, 4.03, 18.28], [-9.95, 0.79, 18.35], [-12.05, 1.0, 18.49], [-14.55, 4.24, 19.97], [-12.45, 4.03, 20.1], [-12.49, 0.86, 20.19], [-14.22, 0.68, 20.28], [-11.74, 5.85, 20.77], [-10.01, 5.65, 20.84], [-9.94, 2.4, 20.96], [-12.02, 2.29, 21.18], [-14.45, 5.52, 22.52], [-12.39, 5.7, 22.72], [-12.45, 2.42, 22.91], [-14.14, 2.73, 22.97], [-11.61, 3.95, 23.63], [-9.85, 4.08, 23.42], [-10.07, 0.79, 23.76], [-12.2, 0.97, 23.77], [-11.85, 1.69, 38.11], [-10.36, 0.2, 37.01], [-10.35, 3.17, 37.01], [-11.85, 4.91, 36.36], [-10.35, 1.69, 35.28], [-11.84, 0.05, 34.44], [-11.84, 3.33, 34.44], [-13.34, 4.91, 33.53], [-11.84, 1.69, 32.68], [-10.35, 0.08, 31.76], [-10.35, 3.3, 31.76], [-11.84, 4.91, 30.83], [-10.34, 1.69, 29.99], [-11.85, 0.1, 29.08], [-11.86, 3.28, 29.08], [-13.31, 4.96, 28.14], [-11.78, 1.67, 27.24], [-10.32, -0.08, 26.51], [-10.28, 3.31, 26.61], [-11.78, 4.61, 25.38], [-14.83, 1.69, 38.11], [-13.34, 0.2, 37.01], [-13.34, 3.17, 37.01], [-14.83, 4.91, 36.36], [-13.34, 1.69, 35.28], [-14.83, 0.05, 34.44], [-14.83, 3.33, 34.44], [-1.4, 4.91, 33.53], [-14.83, 1.69, 32.68], [-13.34, 0.08, 31.76], [-13.34, 3.3, 31.76], [-14.83, 4.91, 30.83], [-13.35, 1.68, 29.98], [-14.81, 0.1, 29.02], [-14.82, 3.3, 28.99], [-1.39, 4.92, 28.16], [0.05, 1.63, 27.0], [-13.07, 0.02, 26.27], [-13.34, 3.32, 26.55], [-14.78, 4.99, 25.47], [-2.89, 1.69, 38.11], [-1.4, 0.2, 37.01], [-1.4, 3.17, 37.01], [-2.89, 4.91, 36.36], [-1.4, 1.69, 35.28], [-2.89, 0.05, 34.44], [-2.89, 3.33, 34.44], [-4.38, 4.91, 33.53], [-2.89, 1.69, 32.68], [-1.4, 0.08, 31.76], [-1.4, 3.3, 31.76], [-2.89, 4.91, 30.83], [-1.36, 1.69, 29.96], [-2.87, 0.11, 29.11], [-2.85, 3.3, 29.06], [-4.38, 4.93, 28.28], [-2.88, 1.73, 27.2], [-1.72, 0.37, 25.65], [-1.43, 3.48, 26.41], [-3.07, 4.99, 25.49], [-5.88, 1.69, 38.11], [-4.39, 0.2, 37.01], [-4.39, 3.17, 37.01], [-5.88, 4.91, 36.36], [-4.38, 1.69, 35.28], [-5.88, 0.05, 34.44], [-5.88, 3.33, 34.44], [-7.37, 4.91, 33.53], [-5.88, 1.69, 32.68], [-4.38, 0.08, 31.76], [-4.38, 3.3, 31.76], [-5.88, 4.91, 30.83], [-4.39, 1.7, 29.98], [-5.89, 0.11, 29.1], [-5.92, 3.29, 29.05], [-7.38, 4.94, 28.13], [-5.93, 1.72, 27.15], [-4.4, 0.07, 26.65], [-4.37, 3.39, 26.56], [-5.69, 4.96, 25.49], [-8.86, 1.69, 38.11], [-7.37, 0.2, 37.01], [-7.37, 3.17, 37.01], [-8.86, 4.91, 36.36], [-7.37, 1.69, 35.28], [-8.86, 0.05, 34.44], [-8.86, 3.33, 34.44], [-10.35, 4.91, 33.53], [-8.86, 1.69, 32.68], [-7.37, 0.08, 31.76], [-7.37, 3.3, 31.76], [-8.86, 4.91, 30.83], [-7.37, 1.68, 29.99], [-8.86, 0.09, 29.07], [-8.84, 3.28, 29.04], [-10.35, 4.92, 28.24], [-8.78, 1.62, 27.1], [-7.36, 0.21, 25.72], [-7.32, 3.45, 26.43], [-8.96, 4.84, 25.35]], "largest_force_eV_per_A": 0.062}, "run_times": ["structure search with the learned potential PET-MAD and D3 (268 atoms): 476 s on 16 vCPUs (Intel Xeon).", "r²SCAN+rVV10 potentials and edges of a bulk crystal in our DFT code (16 atoms): 6 s on 16 vCPUs (AMD EPYC).", "HSE06 band edges of a bulk crystal in our DFT code (16 atoms): 16 s on 16 vCPUs (AMD EPYC).", "r²SCAN+rVV10 relaxation of a slab in our DFT code, 3 runs (100 to 268 atoms): 115 to 2,179 s each on 16 vCPUs (AMD EPYC).", "r²SCAN+rVV10 single point of a slab in our DFT code, 3 runs (100 to 268 atoms): 87 to 600 s each on 16 vCPUs (AMD EPYC, Intel Xeon)."]}